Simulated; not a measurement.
{"material": "Fd-3m ZrW₂(110) on R-3 ZnSnF₆(01-12)", "family": "metals on semiconductors and insulators", "design": {"substrate": "ZnSnF6", "film": "ZrW2", "fit": 1}, "method": "One abrupt interface between two stoichiometric slabs in vacuum, at 0 K, with the film strained to the substrate. Indices are on the axes of each space group's standard setting. Each crystal was relaxed beforehand in r²SCAN+rVV10 in VASP. The learned potential PET-MAD ranked its faces and endings, and with D3 chose the arrangement, and but for magnetic metals and some other magnets set the film's thinning and inner displacements and each slab's far face, which DFT holds as they are. r²SCAN+rVV10 in our DFT code (PAW, 480 eV, dipole correction) relaxed up to 6 Å on each side of the interface, and the same atoms of each slab alone, for up to three pairs of endings. The values are those of the pair with the highest work of separation less the cost of its two cuts, which is the potential's less what the bare slabs gain in DFT. Band edges are those of the unstrained bulk crystals in HSE06, plus any spin–orbit shift from r²SCAN in VASP, lined up by the atoms' potentials in each slab's middle, and followed to the interface along any field there.", "check_against_measurements": {"summary": "The barriers were compared with published measurements on 249 pairs, whatever face was measured and with a pair's two barriers related by its measured gap, and were 0.45 eV off for electrons and 0.53 for holes (root mean square), with the largest misses on wide gaps. Their differences between two substrates under one metal beat predicting none, though for electrons only narrowly without the gaps of over 5 eV, but those between two metals on one substrate didn't: they were 0.44 eV off against 0.38, though 70% of those measured at 0.2 eV or more had the right sign. The works were compared with those of 62 pairs, mostly from liquid drops on ceramics or glass and then raised by 28% (the median by which the solid metals' calculated surface energies exceed their liquids' measured surface tensions), and were 0.76 J/m² too high on average, most of all on nitrides, SiC and diamond, and their differences were worse than predicting none (1.04 against 0.54 J/m²). The dipole is unchecked. Where two metals' barriers were calculated to differ by 0.65 eV or more, the measured difference was typically a third of that, so a ranking of metals is the calculation's, and may not hold in real contacts. The 25 electron barriers that were calculated at 0.6 eV or less, with 1.5 eV or more for holes, were 0.5 eV too low on average. About a fifth of the library was added after this comparison: most of its magnets, ordered alloys and semimetals, every crystal of over 24 atoms, and those with Pr, Nd or a noble gas. Eleven electron barriers with those metals, seven of them Cr's, were then 0.77 eV off, or 0.43 without Cr on BN, which was 2.2 eV too low. Three more were stopped unfinished.", "properties": {"electron barrier": {"bar": "missed, with an error in a change of substrate of 0.63 eV, against a bar of 0.40 and 1.31 for predicting no change", "least_change_taken_as_resolved": "0.65 eV"}, "hole barrier": {"bar": "missed, with an error in a change of substrate of 0.80 eV, against a bar of 0.40 and 1.71 for predicting no change", "least_change_taken_as_resolved": "0.8 eV"}}, "failed": {"a barrier's change between two metals on one substrate": "an error of 0.44 eV, against a bar of 0.40 and 0.38 for predicting no change", "work of separation": "an error in a change of 1.04 J/m², against a bar of 0.45 and 0.54 for predicting no change"}}, "known_limit": "Against measurements of liquid metals on crystals with a gap, this method's works of separation did worse than predicting no change. They are those of ideal, clean faces, and can be many times the measured ones, above all on diamond, SiC and nitrides. Our DFT code often warns that a k-mesh, which is shifted off Γ, lacks the crystal's symmetry. For 107 bulk crystals with that warning, the HSE06 gaps were within 0.1 eV of VASP's. Its effect on the slabs is untested.", "warnings": ["Nothing tests how far the two crystals would react in time, or whether this interface could be grown. Other faces, endings or oxygen contents can give very different values."], "caution": "Some of these results are doubtful; see the notes after them.", "substrate": {"formula": "ZnSnF6", "space_group": "R-3", "lattice_lengths_A": [5.0, 5.0, 13.991], "face": "(01-12)", "cells_in_the_ending": 1, "outer_planes_before_relaxing": "F, F₂ at 1.3 Å, ZnSn at 1.8 Å, F₂ at 2.4 Å (the cut goes through a plane of F₂, and leaves it partly filled, with F)", "on_the_relaxed_bare_face": "each element's outermost atom lies at a depth of 0.0 Å for F, 1.7 Å for Sn and 2.0 Å for Zn", "hse06_gap_eV": 6.33, "r2scan_rvv10_gap_without_spin_orbit_coupling_eV": 4.55, "spin_orbit_coupling_included": true, "bare_ionisation_energy_eV": 11.96, "bare_electron_affinity_eV": 5.64}, "film": {"formula": "ZrW2", "space_group": "Fd-3m", "lattice_lengths_A": [7.607, 7.607, 7.607], "face": "(110)", "cells_in_the_ending": 1, "outer_planes_before_relaxing": "Zr₂W₂, W₂ at 1.3 Å, Zr₂W₂ at 2.7 Å", "on_the_relaxed_bare_face": "each element's outermost atom lies at a depth of 0.0 Å for Zr and 0.0 Å for W", "note": "The lattice lengths are the unstrained crystal's, and the bare levels the strained film's.", "bare_work_function_eV": 4.07}, "fit": "2 cells of ZrW₂(110) on 3 of ZnSnF₆(01-12), with [1-10] along [01-1-1], in 82.3 Å² and 180 atoms; the film is strained by +2.0% and −1.4% in the plane and +0.0% along its normal", "values": {"electron_barrier_eV": 0.71, "hole_barrier_eV": 5.61, "work_of_separation_J_per_m2": 2.92, "shortest_distance_across_A": 2.05, "interface_dipole_eV": -2.28}, "standard_errors": {}, "definitions": {"electron_barrier_eV": "The substrate's conduction edge less the Fermi level.", "hole_barrier_eV": "The Fermi level less the substrate's valence edge.", "work_of_separation_J_per_m2": "The energy to part the interface into two relaxed slabs, with the film still strained.", "shortest_distance_across_A": "The shortest distance between an atom of the substrate and one of the film.", "interface_dipole_eV": "How far joining raises the film's levels against the substrate's, from where a common vacuum level puts them."}, "search": ["the learned potential PET-MAD, with D3's dispersion, relaxed 32 placings of 3 pairs of endings, and has a work of separation of 2.82 J/m² for this one", "ZnSnF₆ ends, before relaxing and in one cell of its face, in F, F₂ at 1.3 Å, ZnSn at 1.8 Å, F₂ at 2.4 Å (the cut goes through a plane of F₂, and leaves it partly filled, with F)", "ZrW₂ ends, before relaxing and in one cell of its face, in Zr₂W₂, W₂ at 1.3 Å, Zr₂W₂ at 2.7 Å"], "other_endings": ["in the same DFT with ZrW₂ ending in W, Zr₂W₂ at 1.3 Å, W₂ at 2.7 Å (the cut goes through a plane of W₂, and leaves it partly filled, with W), which ranks 1.22 J/m² behind: electron barrier 0.49 eV, hole barrier 5.83 eV, dipole −1.96 eV and work of separation 1.73 J/m², with a bare work function of 4.17 eV for ZrW₂ and W–F nearest across (its joined cell's furthest atom, of F, moved 3.05 Å; less sure, for a rearranged joined cell and the start of a reaction or of mixing)"], "bonding": "shortest distance across 2.05 Å (W–F, the film's atom first); contacts within 1.17 times their covalent radii and 0.7 Å of both atoms' shortest: W–F 8.5 per nm² at 2.05–2.27 Å, Zr–F 13.4 per nm² at 2.13–2.37 Å", "structure": {"cell_A": [[0.0, 5.485, 0.0], [-15.0, 0.0, 0.0], [0.0, 0.0, 46.08]], "symbols": "F F F Zn Sn F F F F F F Zn Sn F F F F F F Zn Sn F F F F F F Zn Sn F F F F F F Zn Sn F F F F F F Zn Sn F F F F F F Zn Sn F F F F F F Zn Sn F F F F F F Zn Sn F F F F F F Zn Sn F F F F F F Zn Sn F F F F F F Zn Sn F F F F F F Zn Sn F F F F F F Zn Sn F F F F F F Zn Sn F F F W W Zr Zr W W W W Zr Zr W W W W Zr Zr W W W W Zr Zr W W W W Zr Zr W W W W Zr Zr W W W W Zr Zr W W W W Zr Zr W W W W Zr Zr W W W W Zr Zr W W", "substrate_atoms": 120, "positions_from_the_learned_potential_A": [[-6.79, 4.76, 7.08], [-8.51, 2.9, 8.33], [-9.15, 0.16, 8.38], [-4.99, 1.8, 9.02], [-7.52, 4.57, 8.82], [-5.96, 3.46, 9.4], [-6.63, 0.79, 9.41], [-8.17, 4.37, 10.69], [-9.21, 1.62, 10.84], [-5.87, 5.19, 12.07], [-6.59, 2.42, 12.07], [-7.5, 4.13, 12.62], [-5.0, 1.39, 12.62], [-8.39, 0.37, 13.17], [-9.13, 3.08, 13.17], [-5.74, 1.16, 14.45], [-6.76, 3.89, 14.48], [-8.37, 1.98, 15.76], [-9.11, 4.69, 15.76], [-5.0, 0.93, 16.31], [-7.5, 3.67, 16.31], [-5.89, 2.65, 16.85], [-6.63, 5.36, 16.85], [-8.24, 3.44, 18.13], [-9.26, 0.69, 18.17], [-5.87, 4.26, 19.44], [-6.61, 1.48, 19.45], [-7.48, 3.19, 19.92], [-4.98, 0.46, 19.96], [-8.55, 4.82, 20.67], [-9.13, 2.13, 20.59], [-5.69, 0.17, 21.86], [-7.03, 3.03, 21.83], [-8.23, 5.34, 23.36], [-9.1, 2.53, 23.48], [-9.45, 4.09, 22.41], [-7.09, 1.7, 23.46], [-5.09, 0.79, 25.52], [-5.96, 3.98, 25.06], [-7.63, 2.4, 25.92], [-1.79, 4.76, 7.08], [-3.51, 2.9, 8.33], [-4.15, 0.16, 8.38], [-14.99, 1.8, 9.02], [-2.52, 4.57, 8.82], [-0.96, 3.46, 9.4], [-1.63, 0.79, 9.41], [-3.17, 4.37, 10.69], [-4.21, 1.62, 10.84], [-0.87, 5.19, 12.07], [-1.59, 2.42, 12.07], [-2.5, 4.13, 12.62], [-0.0, 1.39, 12.62], [-3.39, 0.37, 13.17], [-4.13, 3.08, 13.17], [-0.74, 1.16, 14.45], [-1.76, 3.89, 14.48], [-3.37, 1.98, 15.76], [-4.11, 4.69, 15.76], [-0.0, 0.93, 16.31], [-2.5, 3.67, 16.31], [-0.89, 2.65, 16.85], [-1.63, 5.36, 16.85], [-3.24, 3.44, 18.13], [-4.26, 0.69, 18.17], [-0.87, 4.26, 19.44], [-1.61, 1.48, 19.45], [-2.55, 3.21, 19.93], [-0.01, 0.46, 19.98], [-3.38, 4.96, 20.58], [-4.22, 2.17, 20.59], [-0.65, 0.26, 21.92], [-1.74, 2.92, 21.66], [-3.28, 0.64, 23.28], [-4.13, 3.37, 23.17], [-4.83, 5.06, 23.76], [-2.24, 2.48, 23.59], [-14.92, 0.94, 25.01], [-2.97, 3.94, 25.82], [-2.59, 1.16, 25.87], [-11.79, 4.76, 7.08], [-13.51, 2.9, 8.33], [-14.15, 0.16, 8.38], [-9.99, 1.8, 9.02], [-12.52, 4.57, 8.82], [-10.96, 3.46, 9.4], [-11.63, 0.79, 9.41], [-13.17, 4.37, 10.69], [-14.21, 1.62, 10.84], [-10.87, 5.19, 12.07], [-11.59, 2.42, 12.07], [-12.5, 4.13, 12.62], [-10.0, 1.39, 12.62], [-13.39, 0.37, 13.17], [-14.13, 3.08, 13.17], [-10.74, 1.16, 14.45], [-11.76, 3.89, 14.48], [-13.37, 1.98, 15.76], [-14.11, 4.69, 15.76], [-10.0, 0.93, 16.31], [-12.5, 3.67, 16.31], [-10.89, 2.65, 16.85], [-11.63, 5.36, 16.85], [-13.24, 3.44, 18.13], [-14.26, 0.69, 18.17], [-10.87, 4.26, 19.44], [-11.61, 1.48, 19.45], [-12.51, 3.23, 19.99], [-10.02, 0.48, 19.93], [-13.44, 4.88, 20.66], [-14.04, 2.08, 20.64], [-10.61, 0.12, 21.83], [-11.47, 3.08, 21.97], [-12.88, 0.79, 23.07], [-14.02, 3.48, 23.35], [-14.5, 5.34, 23.46], [-12.19, 2.56, 23.93], [-10.33, 1.11, 25.74], [-10.2, 3.91, 25.79], [-13.01, 5.03, 25.83], [-12.11, 2.53, 39.0], [-8.54, 5.27, 39.0], [-9.38, 2.53, 37.82], [-11.27, 5.28, 37.82], [-14.08, 1.16, 37.94], [-14.07, 3.9, 37.94], [-8.46, 5.28, 36.54], [-12.18, 2.53, 36.54], [-13.13, 5.28, 35.22], [-0.01, 2.53, 35.22], [-10.32, 3.9, 35.18], [-10.32, 1.16, 35.18], [-12.2, 2.54, 33.84], [-8.45, 5.28, 33.84], [-9.39, 2.54, 32.5], [-11.26, 5.28, 32.5], [-14.07, 1.16, 32.5], [-14.07, 3.91, 32.5], [-8.45, 5.27, 31.16], [-12.2, 2.53, 31.16], [-13.14, 5.26, 29.79], [-0.01, 2.53, 29.82], [-10.32, 3.89, 29.78], [-10.33, 1.14, 29.77], [-12.26, 2.47, 28.49], [-8.35, 5.25, 28.49], [-9.44, 2.49, 27.21], [-11.17, 5.24, 27.18], [-14.22, 1.25, 27.02], [-14.07, 3.79, 27.26], [-4.61, 2.53, 39.0], [-1.04, 5.27, 39.0], [-1.88, 2.53, 37.82], [-3.77, 5.28, 37.82], [-6.58, 1.16, 37.94], [-6.57, 3.9, 37.94], [-0.96, 5.28, 36.54], [-4.68, 2.53, 36.54], [-5.63, 5.28, 35.22], [-7.51, 2.53, 35.22], [-2.82, 3.9, 35.18], [-2.82, 1.16, 35.18], [-4.7, 2.54, 33.84], [-0.95, 5.28, 33.84], [-1.89, 2.54, 32.5], [-3.76, 5.28, 32.5], [-6.57, 1.16, 32.5], [-6.57, 3.91, 32.5], [-0.94, 5.28, 31.15], [-4.7, 2.54, 31.16], [-5.63, 5.28, 29.83], [-7.52, 2.52, 29.82], [-2.82, 3.94, 29.79], [-2.81, 1.19, 29.78], [-4.8, 2.6, 28.52], [-0.84, 5.33, 28.48], [-1.91, 2.68, 27.21], [-3.74, 5.41, 27.19], [-6.48, 1.09, 27.25], [-6.5, 3.97, 27.11]], "relaxed_positions_A": [[-6.79, 4.76, 7.08], [-8.51, 2.9, 8.33], [-9.15, 0.16, 8.38], [-4.99, 1.8, 9.02], [-7.52, 4.57, 8.82], [-5.96, 3.46, 9.4], [-6.63, 0.79, 9.41], [-8.17, 4.37, 10.69], [-9.21, 1.62, 10.84], [-5.87, 5.19, 12.07], [-6.59, 2.42, 12.07], [-7.5, 4.13, 12.62], [-5.0, 1.39, 12.62], [-8.39, 0.37, 13.17], [-9.13, 3.08, 13.17], [-5.74, 1.16, 14.45], [-6.76, 3.89, 14.48], [-8.37, 1.98, 15.76], [-9.11, 4.69, 15.76], [-5.0, 0.93, 16.31], [-7.5, 3.67, 16.31], [-5.89, 2.65, 16.85], [-6.63, 5.36, 16.85], [-8.24, 3.44, 18.13], [-9.26, 0.69, 18.17], [-5.87, 4.26, 19.44], [-6.61, 1.48, 19.45], [-7.51, 3.2, 20.03], [-5.01, 0.46, 19.98], [-8.4, 4.94, 20.54], [-9.14, 2.12, 20.54], [-5.7, 0.09, 21.84], [-6.99, 2.69, 21.87], [-8.87, 5.14, 23.34], [-9.26, 2.43, 23.43], [-10.48, 4.02, 23.06], [-7.58, 1.34, 23.4], [-4.95, 0.95, 25.56], [-5.9, 4.25, 25.14], [-7.44, 2.49, 25.83], [-1.79, 4.76, 7.08], [-3.51, 2.9, 8.33], [-4.15, 0.16, 8.38], [-14.99, 1.8, 9.02], [-2.52, 4.57, 8.82], [-0.96, 3.46, 9.4], [-1.63, 0.79, 9.41], [-3.17, 4.37, 10.69], [-4.21, 1.62, 10.84], [-0.87, 5.19, 12.07], [-1.59, 2.42, 12.07], [-2.5, 4.13, 12.62], [0.0, 1.39, 12.62], [-3.39, 0.37, 13.17], [-4.13, 3.08, 13.17], [-0.74, 1.16, 14.45], [-1.76, 3.89, 14.48], [-3.37, 1.98, 15.76], [-4.11, 4.69, 15.76], [0.0, 0.93, 16.31], [-2.5, 3.67, 16.31], [-0.89, 2.65, 16.85], [-1.63, 5.36, 16.85], [-3.24, 3.44, 18.13], [-4.26, 0.69, 18.17], [-0.87, 4.26, 19.44], [-1.61, 1.48, 19.45], [-2.55, 3.21, 19.95], [-0.01, 0.46, 19.97], [-3.4, 4.96, 20.51], [-4.17, 2.14, 20.55], [-0.63, 0.36, 21.91], [-1.72, 3.01, 21.66], [-3.42, 0.94, 23.21], [-3.99, 3.66, 23.29], [-4.91, 5.31, 23.74], [-2.22, 2.61, 23.6], [-14.95, 0.85, 25.18], [-2.76, 4.02, 25.84], [-2.46, 1.26, 25.9], [-11.79, 4.76, 7.08], [-13.51, 2.9, 8.33], [-14.15, 0.16, 8.38], [-9.99, 1.8, 9.02], [-12.52, 4.57, 8.82], [-10.96, 3.46, 9.4], [-11.63, 0.79, 9.41], [-13.17, 4.37, 10.69], [-14.21, 1.62, 10.84], [-10.87, 5.19, 12.07], [-11.59, 2.42, 12.07], [-12.5, 4.13, 12.62], [-10.0, 1.39, 12.62], [-13.39, 0.37, 13.17], [-14.13, 3.08, 13.17], [-10.74, 1.16, 14.45], [-11.76, 3.89, 14.48], [-13.37, 1.98, 15.76], [-14.11, 4.69, 15.76], [-10.0, 0.93, 16.31], [-12.5, 3.67, 16.31], [-10.89, 2.65, 16.85], [-11.63, 5.36, 16.85], [-13.24, 3.44, 18.13], [-14.26, 0.69, 18.17], [-10.87, 4.26, 19.44], [-11.61, 1.48, 19.45], [-12.48, 3.2, 20.06], [-10.03, 0.46, 19.98], [-13.47, 4.91, 20.62], [-14.11, 2.11, 20.55], [-10.8, 0.16, 21.76], [-11.58, 3.06, 21.76], [-12.86, 1.28, 23.48], [-14.16, 3.83, 23.5], [-14.42, 5.7, 23.43], [-12.52, 3.01, 24.62], [-10.24, 1.38, 25.85], [-9.89, 4.14, 25.9], [-12.73, 5.38, 25.87], [-11.86, 2.65, 39.03], [-8.29, 5.39, 39.03], [-9.13, 2.66, 37.84], [-11.02, 5.4, 37.84], [-13.83, 1.28, 37.97], [-13.82, 4.02, 37.96], [-8.21, 5.4, 36.56], [-11.94, 2.66, 36.56], [-12.89, 5.4, 35.25], [0.23, 2.65, 35.25], [-10.08, 4.03, 35.2], [-10.08, 1.28, 35.2], [-11.95, 2.66, 33.87], [-8.2, 5.4, 33.87], [-9.14, 2.66, 32.52], [-11.01, 5.4, 32.52], [-13.83, 1.29, 32.52], [-13.83, 4.03, 32.52], [-8.2, 5.4, 31.18], [-11.95, 2.66, 31.19], [-12.9, 5.39, 29.82], [0.24, 2.66, 29.82], [-10.06, 4.03, 29.81], [-10.08, 1.29, 29.81], [-12.01, 2.65, 28.55], [-8.09, 5.39, 28.53], [-9.16, 2.63, 27.25], [-10.96, 5.41, 27.26], [-13.94, 1.29, 27.07], [-13.77, 3.88, 27.22], [-4.36, 2.65, 39.03], [-0.79, 5.39, 39.03], [-1.63, 2.66, 37.84], [-3.52, 5.4, 37.84], [-6.33, 1.28, 37.97], [-6.32, 4.02, 37.96], [-0.71, 5.4, 36.56], [-4.44, 2.66, 36.56], [-5.39, 5.4, 35.25], [-7.27, 2.65, 35.25], [-2.58, 4.03, 35.2], [-2.58, 1.28, 35.2], [-4.45, 2.66, 33.87], [-0.7, 5.4, 33.87], [-1.64, 2.66, 32.52], [-3.51, 5.4, 32.52], [-6.33, 1.29, 32.52], [-6.33, 4.03, 32.52], [-0.7, 5.4, 31.16], [-4.45, 2.66, 31.18], [-5.41, 5.4, 29.83], [-7.25, 2.64, 29.85], [-2.58, 4.05, 29.79], [-2.57, 1.3, 29.8], [-4.54, 2.69, 28.54], [-0.63, 5.41, 28.5], [-1.66, 2.73, 27.22], [-3.55, 5.47, 27.21], [-6.28, 1.28, 27.23], [-6.35, 4.0, 27.12]], "largest_force_eV_per_A": 0.069}, "notes_on_the_results": {"warnings": ["ZnSnF₆'s bare levels, and so the dipole, are those of its partly filled plane, and may be far from a real surface's. So may the line-up, where the crystals hardly bond.", "The joined cell has rearranged, moving an atom of F in ZnSnF₆ by 2.7 Å, and another search could end elsewhere.", "The crystals have begun to react or mix, and the values include that. These atoms have lost at least half of their shortest bonds to their own crystal, and are bonded to the other: 5 F of ZnSnF₆ (from Sn to W), 1 Sn of ZnSnF₆ (from F to Zr), 2 F of ZnSnF₆ (from Zn to Zr), 2 F of ZnSnF₆ (from Sn to Zr) and 1 Sn of ZnSnF₆ (from F to W)."]}, "run_times": ["structure search with the learned potential PET-MAD and D3 (180 atoms): 482 s on 16 vCPUs (Intel Xeon).", "r²SCAN+rVV10 potentials and edges of a bulk crystal in our DFT code (8 atoms): 4 s on 16 vCPUs (AMD EPYC).", "HSE06 band edges of a bulk crystal in our DFT code (8 atoms): 13 s on 16 vCPUs (AMD EPYC).", "r²SCAN+rVV10 relaxation of a slab in our DFT code, 6 runs (60 to 180 atoms): 144 to 3,907 s each on 16 vCPUs (Intel Xeon).", "r²SCAN+rVV10 single point of a slab in our DFT code, 5 runs (60 to 180 atoms): 54 to 973 s each on 16 vCPUs (AMD EPYC, Intel Xeon)."]}